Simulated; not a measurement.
{"formula": "Ra2PmSbO6", "space_group": "Fm-3m", "property": "effective masses", "method": {"name": "r²SCAN without spin–orbit coupling or phonons, as the bare bands' conductivity masses, averaged over each edge's carriers at 300 K", "program": "Our DFT code and BoltzTraP2 26.3.1", "known_error": "We have no test with 4f electrons in the core, and in our tests against HSE06 with spin–orbit coupling, r²SCAN's mean masses were 8% off for the electrons of 12 semiconductors and 13% off for the holes of nine, which were mostly too light."}, "notes": ["The distance to the next band is the least at one k-point, among the states within 0.1 eV of the edge.", "Real 4f levels, which are left out, can lie within the gap, and then take the place of a band edge.", "The remaining notes are on the crystal's structure and ground state.", "Nearly all the compounds of Ra from which the hull is built are copies of like elements' compounds, so a missing competing phase is likelier than usual.", "Pm is calculated as trivalent, with its 4f electrons held in the core, so their moment and levels are left out. Its PAW file is pslibrary's, regenerated with an added f projector that was set by agreement with VASP.", "The gap in r²SCAN is usually too narrow, but the 4f levels that are left out, above all Pr's and Tb's, can really lie inside a wide gap, and make the real one narrower still.", "The ground state's values with spin–orbit coupling are our DFT code's without it, plus the changes that VASP finds in r²SCAN, since our DFT code can't add it with our PAW files that hold 4f electrons in the core."], "structure": {"cell": {"a": 8.644}, "sites": [["Ra", "8c", 0.25, 0.25, 0.25], ["Pm", "4a", 0, 0, 0], ["Sb", "4b", 0.5, 0.5, 0.5], ["O", "24e", 0.2683, 0, 0]], "relaxed_in": "r²SCAN", "starting_structure": "a guess, made by putting other elements into another crystal's structure, with its cell estimated from like compounds, by learned potentials and a fit to DFT's volumes"}, "values": {"electron_mass_mₑ": 0.35, "electron_density_of_states_mass_mₑ": 0.34, "effective_density_of_conduction_states_at_300_K_per_cm3": 5.1e+18, "conduction_bottom_at": "Γ", "distance_to_the_next_conduction_band_eV": 1.12, "hole_mass_mₑ": 2.7, "hole_density_of_states_mass_mₑ": 11, "effective_density_of_valence_states_at_300_K_per_cm3": 8.9e+20, "valence_top_at": "Γ", "distance_to_the_next_valence_band_eV": 0.0}, "ground_state": {"method": "r²SCAN", "program": "our DFT code", "energy_above_hull_meV_per_atom": 0, "magnetic_order_without_4f_moments": "none"}, "notes_on_the_results": {"notes": ["Three bands meet at the valence top, to within 5 meV."]}, "run_times": {"this_property": ["Our DFT code, r²SCAN single point with band energies, 4 runs (10 atoms, 4×4×4 k-mesh): from 3 s (bands at 1 k-point) to 13 s (bands at 108 k-points) on 4 vCPUs, summing to 31 s.", "Our DFT code, r²SCAN single point with band energies, 3 runs (10 atoms, 4×4×4 k-mesh): from 9 s (bands at 198 k-points) to 14 s (bands at 320 k-points) on 16 vCPUs (Intel Xeon), summing to 34 s.", "BoltzTraP2, band interpolation and Boltzmann transport (10 atoms, 7 bands, 332 irreducible k-points): 18 s on 4 vCPUs (AMD EPYC).", "Together these used 12 vCPU-minutes."]}}